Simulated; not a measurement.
{"material": "Pnnm RuSb₂(110) on P3₁21 Se(10-10)", "family": "junctions of semiconductors and insulators", "design": {"substrate": "Se", "film": "RuSb2", "fit": 1}, "method": "One abrupt interface between two stoichiometric slabs in vacuum, at 0 K, with the film strained to the substrate. Indices are on the axes of each space group's standard setting. Each crystal was relaxed beforehand in r²SCAN+rVV10 in VASP. The learned potential PET-MAD ranked its faces and endings, and with D3 chose the arrangement, and but for magnetic metals and some other magnets set the film's thinning and inner displacements and each slab's far face, which DFT holds as they are. r²SCAN+rVV10 in our DFT code (PAW, 480 eV, dipole correction) relaxed up to 6 Å on each side of the interface, and the same atoms of each slab alone, for up to three pairs of endings. The values are those of the pair with the highest work of separation less the cost of its two cuts, which is the potential's less what the bare slabs gain in DFT. Band edges are those of the unstrained bulk crystals in HSE06, plus any spin–orbit shift from r²SCAN in VASP, lined up by the atoms' potentials in each slab's middle, and followed to the interface along any field there.", "check_against_measurements": {"summary": "The valence offsets were compared with published measurements on 103 pairs, whatever face was measured, and the conduction offsets on 40, many of them derived from measured gaps. They were 0.91 and 0.93 eV off (root mean square). Half of the valence offsets were within 0.38 eV, but 19 missed by over 1 eV, and the worst by 3.9 eV. Sorted afterwards, those with a face that is said to be made neutral by a partly filled plane, or with a warning of a field, did no better than predicting no change, and those with a gap of over 6 eV were about 1.2 eV off. The work and the dipole are unchecked. About a fifth of the library was added after this comparison: most of its magnets, ordered alloys and semimetals, every crystal of over 24 atoms, and those with Pr, Nd or a noble gas.", "properties": {"valence offset": {"bar": "missed, with a mean error in a change of 0.92 eV, against a bar of 0.35 and 1.76 for predicting no change", "least_change_taken_as_resolved": "0.95 eV"}, "conduction offset": {"bar": "missed, with a mean error in a change of 0.70 eV, against a bar of 0.35 and 1.42 for predicting no change", "least_change_taken_as_resolved": "0.95 eV"}}}, "warnings": ["Nothing tests how far the two crystals would react in time, or whether this interface could be grown. Other faces, endings or oxygen contents can give very different values."], "caution": "Some of these results are doubtful; see the notes after them.", "substrate": {"formula": "Se", "space_group": "P3_121", "lattice_lengths_A": [4.312, 4.312, 5.031], "face": "(10-10)", "cells_in_the_ending": 1, "outer_planes_before_relaxing": "Se, Se at 0.9 Å, Se at 1.7 Å", "hse06_gap_eV": 1.57, "r2scan_rvv10_gap_without_spin_orbit_coupling_eV": 1.09, "spin_orbit_coupling_included": true, "bare_ionisation_energy_eV": 5.42, "bare_electron_affinity_eV": 3.85}, "film": {"formula": "RuSb2", "space_group": "Pnnm", "lattice_lengths_A": [5.96, 6.696, 3.201], "face": "(110)", "cells_in_the_ending": 1, "outer_planes_before_relaxing": "Sb, Sb at 1.3 Å, Ru₂ at 2.0 Å, Sb at 2.8 Å", "on_the_relaxed_bare_face": "each element's outermost atom lies at a depth of 0.0 Å for Sb and 1.5 Å for Ru", "note": "The lattice lengths are the unstrained crystal's, and the bare levels the strained film's.", "hse06_gap_eV": 0.52, "r2scan_rvv10_gap_without_spin_orbit_coupling_eV": 0.17, "spin_orbit_coupling_included": true, "bare_ionisation_energy_eV": 4.8, "bare_electron_affinity_eV": 4.28}, "fit": "3 cells of RuSb₂(110) on 4 of Se(10-10), with [1-10] along [1-210], in 86.8 Å² and 162 atoms; the film is strained by +4.8% and −3.8% in the plane and +0.0% along its normal", "values": {"valence_offset_eV": 0.71, "conduction_offset_eV": -0.34, "work_of_separation_J_per_m2": 0.81, "shortest_distance_across_A": 2.41, "interface_dipole_eV": 0.09, "alignment": "straddling (type I), with the lower conduction edge in RuSb₂ and the higher valence edge in RuSb₂"}, "standard_errors": {}, "definitions": {"valence_offset_eV": "The film's valence edge less the substrate's.", "conduction_offset_eV": "The film's conduction edge less the substrate's.", "work_of_separation_J_per_m2": "The energy to part the interface into two relaxed slabs, with the film still strained.", "shortest_distance_across_A": "The shortest distance between an atom of the substrate and one of the film.", "interface_dipole_eV": "How far joining raises the film's levels against the substrate's, from where a common vacuum level puts them."}, "search": ["the learned potential PET-MAD, with D3's dispersion, relaxed 32 placings, and has a work of separation of 0.91 J/m² for this one", "Se ends, before relaxing and in one cell of its face, in Se, Se at 0.9 Å, Se at 1.7 Å", "RuSb₂ ends, before relaxing and in one cell of its face, in Sb, Sb at 1.3 Å, Ru₂ at 2.0 Å, Sb at 2.8 Å"], "other_endings": [], "bonding": "shortest distance across 2.41 Å (Ru–Se, the film's atom first); contacts within 1.17 times their covalent radii and 0.7 Å of both atoms' shortest: Ru–Se 2.3 per nm² at 2.41–2.46 Å, Sb–Se 5.8 per nm² at 2.67–2.97 Å", "structure": {"cell_A": [[8.624, 0.0, 0.0], [0.0, 10.062, 0.0], [0.0, 0.0, 57.6]], "symbols": "Se Se Se Se Se Se Se Se Se Se Se Se Se Se Se Se Se Se Se Se Se Se Se Se Se Se Se Se Se Se Se Se Se Se Se Se Se Se Se Se Se Se Se Se Se Se Se Se Se Se Se Se Se Se Se Se Se Se Se Se Se Se Se Se Se Se Se Se Se Se Se Se Sb Sb Ru Ru Sb Sb Sb Sb Ru Ru Sb Sb Sb Sb Ru Ru Sb Sb Sb Sb Ru Ru Sb Sb Sb Sb Ru Ru Sb Sb Sb Sb Ru Ru Sb Sb Sb Sb Ru Ru Sb Sb Sb Sb Ru Ru Sb Sb Sb Sb Ru Ru Sb Sb Sb Sb Ru Ru Sb Sb Sb Sb Ru Ru Sb Sb Sb Sb Ru Ru Sb Sb Sb Sb Ru Ru Sb Sb Sb Sb Ru Ru Sb Sb Sb Sb Ru Ru Sb Sb", "substrate_atoms": 72, "positions_from_the_learned_potential_A": [[2.6, 9.96, 6.83], [1.18, 1.6, 7.6], [2.62, 3.26, 8.52], [0.46, 10.05, 10.7], [3.33, 1.68, 11.55], [0.49, 3.35, 12.4], [2.65, 0.0, 14.43], [1.17, 1.68, 15.28], [2.65, 3.35, 16.13], [0.49, 0.0, 18.17], [3.33, 1.68, 19.02], [0.49, 3.35, 19.87], [2.65, 0.0, 21.9], [1.25, 1.67, 22.89], [2.66, 3.38, 23.64], [1.48, 9.81, 27.42], [4.16, 1.85, 26.81], [1.92, 4.32, 29.09], [2.6, 4.93, 6.83], [1.18, 6.63, 7.6], [2.62, 8.29, 8.52], [0.46, 5.02, 10.7], [3.33, 6.71, 11.55], [0.49, 8.39, 12.4], [2.65, 5.03, 14.43], [1.17, 6.71, 15.28], [2.65, 8.39, 16.13], [0.49, 5.03, 18.17], [3.33, 6.71, 19.02], [0.49, 8.39, 19.87], [2.65, 5.03, 21.9], [1.25, 6.7, 22.88], [2.66, 8.41, 23.64], [0.98, 5.54, 27.23], [4.08, 6.8, 26.58], [2.12, 8.26, 29.18], [6.91, 9.96, 6.83], [5.5, 1.6, 7.6], [6.93, 3.26, 8.52], [4.77, 10.05, 10.7], [7.64, 1.68, 11.55], [4.8, 3.35, 12.4], [6.96, 0.0, 14.43], [5.49, 1.68, 15.28], [6.96, 3.35, 16.13], [4.8, 0.0, 18.17], [7.64, 1.68, 19.02], [4.8, 3.35, 19.87], [6.96, 0.0, 21.9], [5.45, 1.67, 22.69], [6.97, 3.34, 23.54], [5.19, 0.19, 25.45], [7.91, 0.36, 27.91], [5.89, 3.47, 27.02], [6.91, 4.93, 6.83], [5.5, 6.63, 7.6], [6.93, 8.29, 8.52], [4.77, 5.02, 10.7], [7.64, 6.71, 11.55], [4.8, 8.39, 12.4], [6.96, 5.03, 14.43], [5.49, 6.71, 15.28], [6.96, 8.39, 16.13], [4.8, 5.03, 18.17], [7.64, 6.71, 19.02], [4.8, 8.39, 19.87], [6.96, 5.03, 21.9], [5.44, 6.71, 22.69], [6.89, 8.39, 23.58], [5.32, 5.17, 25.41], [7.58, 6.13, 28.16], [5.8, 8.5, 27.06], [4.92, 5.01, 50.77], [0.84, 6.69, 49.91], [7.55, 5.01, 49.21], [3.34, 6.68, 49.26], [5.78, 6.68, 48.3], [2.83, 5.01, 47.23], [0.02, 5.01, 46.78], [5.67, 6.69, 45.53], [3.8, 5.0, 44.74], [8.12, 6.68, 44.74], [1.94, 6.68, 43.95], [7.61, 5.02, 42.72], [4.81, 4.99, 42.31], [1.86, 6.69, 41.08], [8.62, 5.0, 40.29], [4.3, 6.68, 40.29], [6.75, 6.68, 39.5], [3.8, 5.02, 38.27], [1.0, 4.99, 37.86], [6.67, 6.69, 36.63], [4.8, 5.0, 35.84], [0.49, 6.68, 35.84], [2.94, 6.68, 35.05], [0.0, 4.97, 33.8], [5.83, 4.96, 33.41], [2.76, 6.63, 32.11], [1.0, 4.7, 31.32], [5.31, 6.41, 31.33], [7.92, 6.62, 30.75], [4.62, 4.9, 29.4], [4.92, 8.36, 50.77], [0.84, 10.04, 49.91], [7.55, 8.36, 49.21], [3.34, 10.04, 49.26], [5.78, 10.04, 48.3], [2.83, 8.36, 47.23], [0.02, 8.36, 46.78], [5.67, 10.04, 45.53], [3.8, 8.36, 44.74], [8.12, 10.04, 44.74], [1.94, 10.03, 43.95], [7.61, 8.37, 42.72], [4.81, 8.35, 42.31], [1.86, 10.04, 41.08], [8.62, 8.36, 40.29], [4.3, 10.04, 40.29], [6.75, 10.03, 39.5], [3.8, 8.37, 38.27], [1.0, 8.35, 37.86], [6.67, 10.04, 36.63], [4.8, 8.36, 35.84], [0.49, 10.04, 35.84], [2.94, 10.03, 35.05], [8.59, 8.39, 33.77], [5.77, 8.37, 33.23], [2.92, 10.03, 32.3], [1.04, 8.59, 31.32], [5.31, 0.3, 31.36], [7.78, 0.11, 30.57], [4.81, 8.43, 29.83], [4.92, 1.65, 50.77], [0.84, 3.33, 49.91], [7.55, 1.65, 49.21], [3.34, 3.33, 49.26], [5.78, 3.33, 48.3], [2.83, 1.65, 47.23], [0.02, 1.65, 46.78], [5.67, 3.33, 45.53], [3.8, 1.65, 44.74], [8.12, 3.33, 44.74], [1.94, 3.32, 43.95], [7.61, 1.66, 42.72], [4.81, 1.64, 42.31], [1.86, 3.33, 41.08], [8.62, 1.65, 40.29], [4.3, 3.33, 40.29], [6.75, 3.32, 39.5], [3.8, 1.66, 38.27], [1.0, 1.64, 37.86], [6.67, 3.33, 36.63], [4.8, 1.65, 35.84], [0.49, 3.33, 35.84], [2.94, 3.32, 35.05], [0.02, 1.65, 33.83], [5.86, 1.71, 33.45], [2.89, 3.36, 32.32], [1.12, 1.66, 31.47], [5.27, 3.31, 31.35], [7.71, 3.17, 30.7], [3.66, 1.7, 29.9]], "relaxed_positions_A": [[2.6, 9.96, 6.83], [1.18, 1.6, 7.6], [2.62, 3.26, 8.52], [0.46, 10.05, 10.7], [3.33, 1.68, 11.55], [0.49, 3.35, 12.4], [2.65, 0.0, 14.43], [1.17, 1.68, 15.28], [2.65, 3.35, 16.13], [0.49, 0.0, 18.17], [3.33, 1.68, 19.02], [0.49, 3.35, 19.87], [2.65, 0.0, 21.9], [1.22, 1.68, 22.83], [2.66, 3.38, 23.63], [1.5, 9.8, 27.42], [4.04, 1.85, 26.89], [1.95, 4.42, 29.15], [2.6, 4.93, 6.83], [1.18, 6.63, 7.6], [2.62, 8.29, 8.52], [0.46, 5.02, 10.7], [3.33, 6.71, 11.55], [0.49, 8.39, 12.4], [2.65, 5.03, 14.43], [1.17, 6.71, 15.28], [2.65, 8.39, 16.13], [0.49, 5.03, 18.17], [3.33, 6.71, 19.02], [0.49, 8.39, 19.87], [2.65, 5.03, 21.9], [1.22, 6.71, 22.83], [2.66, 8.41, 23.63], [0.9, 5.51, 27.22], [3.98, 6.73, 26.58], [2.07, 8.18, 29.22], [6.91, 9.96, 6.83], [5.5, 1.6, 7.6], [6.93, 3.26, 8.52], [4.77, 10.05, 10.7], [7.64, 1.68, 11.55], [4.8, 3.35, 12.4], [6.96, 0.0, 14.43], [5.49, 1.68, 15.28], [6.96, 3.35, 16.13], [4.8, 0.0, 18.17], [7.64, 1.68, 19.02], [4.8, 3.35, 19.87], [6.96, 0.0, 21.9], [5.45, 1.68, 22.68], [6.94, 3.33, 23.55], [4.99, 0.11, 25.57], [7.96, 0.35, 27.94], [5.87, 3.35, 26.93], [6.91, 4.93, 6.83], [5.5, 6.63, 7.6], [6.93, 8.29, 8.52], [4.77, 5.02, 10.7], [7.64, 6.71, 11.55], [4.8, 8.39, 12.4], [6.96, 5.03, 14.43], [5.49, 6.71, 15.28], [6.96, 8.39, 16.13], [4.8, 5.03, 18.17], [7.64, 6.71, 19.02], [4.8, 8.39, 19.87], [6.96, 5.03, 21.9], [5.44, 6.72, 22.67], [6.88, 8.39, 23.58], [5.2, 5.13, 25.42], [7.49, 6.1, 28.25], [5.8, 8.47, 27.1], [4.89, 5.02, 50.8], [0.81, 6.7, 49.94], [7.52, 5.02, 49.24], [3.31, 6.7, 49.29], [5.75, 6.7, 48.33], [2.8, 5.02, 47.26], [-0.01, 5.02, 46.81], [5.64, 6.7, 45.56], [3.78, 5.02, 44.77], [8.09, 6.7, 44.77], [1.91, 6.69, 43.98], [7.58, 5.04, 42.75], [4.79, 5.01, 42.34], [1.83, 6.7, 41.11], [8.59, 5.02, 40.32], [4.28, 6.7, 40.32], [6.73, 6.69, 39.53], [3.77, 5.04, 38.3], [0.98, 5.01, 37.89], [6.65, 6.7, 36.66], [4.78, 5.02, 35.87], [0.47, 6.7, 35.87], [2.91, 6.69, 35.08], [-0.03, 4.98, 33.83], [5.79, 4.98, 33.44], [2.76, 6.64, 32.16], [0.95, 4.73, 31.37], [5.3, 6.45, 31.37], [7.89, 6.64, 30.83], [4.69, 4.96, 29.38], [4.89, 8.38, 50.8], [0.81, 10.06, 49.94], [7.52, 8.38, 49.24], [3.31, 10.05, 49.29], [5.75, 10.06, 48.33], [2.8, 8.38, 47.26], [-0.01, 8.38, 46.81], [5.64, 10.06, 45.56], [3.78, 8.38, 44.77], [8.09, 10.05, 44.77], [1.91, 10.05, 43.98], [7.58, 8.39, 42.75], [4.79, 8.36, 42.34], [1.83, 10.06, 41.11], [8.59, 8.38, 40.32], [4.28, 10.05, 40.32], [6.73, 10.05, 39.53], [3.77, 8.39, 38.3], [0.98, 8.36, 37.89], [6.65, 10.06, 36.66], [4.78, 8.38, 35.87], [0.47, 10.05, 35.87], [2.91, 10.05, 35.08], [8.57, 8.4, 33.81], [5.74, 8.4, 33.28], [2.88, 10.05, 32.33], [1.03, 8.6, 31.35], [5.29, 0.31, 31.38], [7.77, 0.11, 30.65], [4.74, 8.44, 29.87], [4.89, 1.67, 50.8], [0.81, 3.35, 49.94], [7.52, 1.67, 49.24], [3.31, 3.35, 49.29], [5.75, 3.35, 48.33], [2.8, 1.67, 47.26], [-0.01, 1.67, 46.81], [5.64, 3.35, 45.56], [3.78, 1.67, 44.77], [8.09, 3.34, 44.77], [1.91, 3.34, 43.98], [7.58, 1.68, 42.75], [4.79, 1.65, 42.34], [1.83, 3.35, 41.11], [8.59, 1.67, 40.32], [4.28, 3.34, 40.32], [6.73, 3.34, 39.53], [3.77, 1.68, 38.3], [0.98, 1.65, 37.89], [6.65, 3.35, 36.66], [4.78, 1.67, 35.87], [0.47, 3.34, 35.87], [2.91, 3.34, 35.08], [0.0, 1.66, 33.85], [5.82, 1.73, 33.47], [2.88, 3.4, 32.34], [1.09, 1.68, 31.48], [5.25, 3.34, 31.36], [7.69, 3.21, 30.7], [3.6, 1.73, 29.96]], "largest_force_eV_per_A": 0.05}, "notes_on_the_results": {"warnings": ["Alone, the slab of RuSb₂ has states deep in its gap, as a face that isn't fully reconstructed does. Its bare levels, the dipole and the work may therefore be far from a real surface's, and so may the line-up where the crystals hardly bond.", "The joined cell has next to no gap in r²SCAN, so the offsets depend on how the states there are filled.", "The joined cell has rearranged, moving an atom of Se in Se by 2.6 Å and an atom of Sb in RuSb₂ by 1.3 Å, and another search could end elsewhere.", "The crystals have begun to react or mix, and the values include that. These atoms have lost at least half of their shortest bonds to their own crystal, and are bonded to the other: 2 Se of Se (from Se to Ru) and 1 Se of Se (from Se to Sb)."]}, "run_times": ["structure search with the learned potential PET-MAD and D3 (162 atoms): 245 s on 16 vCPUs (Intel Xeon).", "r²SCAN+rVV10 potentials and edges of a bulk crystal in our DFT code, 2 runs (3 to 6 atoms): 5 to 14 s each on 16 vCPUs (AMD EPYC, Intel Xeon).", "HSE06 band edges of a bulk crystal in our DFT code, 2 runs (3 to 6 atoms): 12 to 38 s each on 16 vCPUs (AMD EPYC, Intel Xeon).", "r²SCAN+rVV10 relaxation of a slab in our DFT code, 3 runs (72 to 162 atoms): 58 to 808 s each on 16 vCPUs (AMD EPYC).", "r²SCAN+rVV10 single point of a slab in our DFT code, 3 runs (72 to 162 atoms): 70 to 505 s each on 16 vCPUs (AMD EPYC, Intel Xeon)."]}